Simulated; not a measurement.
{"property": "how strain changes a point defect's energies", "host": "wurtzite GaN", "formula": "GaN", "defect": "O on a site of N paired with a vacancy of Ga", "symbol": "O_N–v_Ga", "method": "Plane-wave PAW DFT, in a supercell of 300 sites with one k-point at Γ, Gaussian smearing of 0.01 eV and no symmetry, at 0 K and without vibrations, dispersion or spin–orbit coupling. Each charge starts from its own lowest site, structure and spin, which a search of many sites, rebonded shapes and random moves had found in r²SCAN and HSE06, without strain and with an older build. HSE06 relaxed the atoms to 0.005 eV/Å without strain, and to 0.01 at each strain of the series. DD-r²SCAN and r²SCAN each moved the atoms again, without strain. Each method has its own lattice and elastic constants, and its cutoff's middle is 510 eV in HSE06, 570 eV in DD-r²SCAN and 570 eV in r²SCAN. DD-r²SCAN is a dielectric-dependent global hybrid on r²SCAN, whose 18.4% of exact exchange is the inverse of r²SCAN's optical permittivity. G₀W₀ gives only the slope of the host's gap, on r²SCAN's orbitals and lattice and among 6×6×2 k-points, and warned that its gap or screening isn't converged. Each relaxed cell was searched for lower electronic states, with an open shell's net spin held. A strained one starts from the unstrained structure and magnetic order, so another form may come lower under strain. Dipoles come from the stress less the perfect supercell's, averaged over the defect's own symmetry. Charged formation energies have Kumagai and Oba's correction, with r²SCAN's static permittivity and its slope in the strain. Their dipoles take the band edge's own slope, in place of the program's estimated offset.", "known_error": "Against measurements, and as a share of their mean size, HSE06 missed the volumes of 12 dopants in Si, Ge, GaAs and diamond by 20% on average, the pressure shifts of 16 levels in Si, Ge, GaAs and InP by 19%, and the traceless dipoles of 6 defects in Si and diamond by 26%, with every clear sign right. Most of those levels' shifts are largely the band's own. No other host was checked, and so no oxide or nitride.", "definitions": "Strain and stress are positive in tension. The conventional cell's a lies along x and its b in the plane of x and y, and tensors are listed as xx, yy, zz, yz, xz and xy. The elastic dipole is minus the formation energy's slope in the strain, with the atoms' chemical potentials fixed. The relaxation volume is that energy's slope in the pressure, where 1 Å³ is 6.24 meV/GPa. It's the crystal's change of volume at a fixed number of sites. An atom's listed neighbours are only its nearest, and may leave out bonds that are over about a tenth longer. So these volumes and the series leave out the new site that a vacancy's atom may take elsewhere, which its formation volume and enthalpy would include. A charged defect's values depend on where its electrons go, and have the Fermi level tied to the valence band's top unless they name the conduction band. Where a strain splits either edge, dipoles and slopes take its mean, while the series takes the highest valence state and the lowest conduction one. Under biaxial strain the crystal is a film on the named plane with a free face, and under uniaxial stress a bar along the named direction with free sides, both by linear elasticity. Slopes are for the printed orientation under each equivalent plane or direction. The series takes at each sign the one that lowers the energy most, as if the defect could turn. Each charge is oriented and turned by itself, so the difference of two charges' printed slopes needn't be a level's. The values hold only for the printed form and its copies under the host's symmetry. Any form on an unlike site or along an unlike bond (basal instead of along c, or the reverse) wasn't strained, though it can lie close in energy and have slopes of the other sign.", "notes": ["At the charge 0: Another spin lay close in the search, so the spin is uncertain.", "By the search it can also take the charge +1, at which it wasn't strained."], "host_crystal": {"space_group": "P6_3mc", "a_b_c_Å": {"HSE06": [3.185, 3.185, 5.178], "DD-r²SCAN": [3.171, 3.171, 5.157], "r²SCAN": [3.184, 3.184, 5.184]}, "volume_per_atom_Å3": {"HSE06": 11.37, "DD-r²SCAN": 11.23, "r²SCAN": 11.38}, "bulk_modulus_GPa": {"HSE06": 199, "DD-r²SCAN": 209, "r²SCAN": 196}, "elastic_constants_in_HSE06_GPa": {"C11": 368, "C12": 134, "C13": 96, "C33": 402, "C44": 101, "C66": 117}, "band_gap_eV": {"HSE06": 3.22, "DD-r²SCAN": 3.81, "r²SCAN": 2.37}, "gap_under_pressure_meV_per_GPa": {"HSE06": 38.6, "DD-r²SCAN": 37.6, "r²SCAN": 35.7, "G₀W₀": 46.2}, "dipole_to_add_per_unit_charge_for_the_conduction_band_in_HSE06_eV": [5.9, 5.9, 11.2, 0.0, 0.0, 0.0]}, "states": [{"charge": 0, "net_spin_μB": 2, "structure_in_HSE06": {"point_group_within_0.04_Å": "m", "in_words": "One O has 3 Ga at 1.90 Å, and lies 0.27 Å from a site of N, which in the perfect crystal has 4 neighbours at a mean 1.95 Å. A site of Ga, which in the perfect crystal has 4 neighbours at a mean 1.95 Å, is empty, with 1 N at 2.03 Å, 2 N at 2.20 Å and 1 O at 2.21 Å from its middle. The largest moments, in μB, are 0.73 on N, 0.73 on N and 0.12 on N.", "nearest_atoms_Å": ["O 0.00 1.04 -0.37", "Ga 0.00 0.82 -2.26", "Ga 1.61 1.74 0.37", "Ga -1.61 1.74 0.37", "N 0.00 -1.06 2.39", "N -1.80 -2.09 -0.35", "N 1.80 -2.09 -0.35"]}, "Bader_charges_and_volumes_in_HSE06": "O -1.35 e and 14.9 Å³; the perfect host's Ga +1.69 e and 9.1 Å³; the perfect host's N -1.69 e and 13.7 Å³", "elastic_dipole_eV": {"HSE06": [2.0, 5.3, 2.3, -1.3, 0.0, 0.0], "DD-r²SCAN": [1.8, 5.0, 2.2, -1.3, 0.0, 0.0], "r²SCAN": [0.3, 4.8, 0.0, -1.4, 0.0, 0.0]}, "relaxation_volume_Å3": {"HSE06": 2.6, "DD-r²SCAN": 2.3, "r²SCAN": 1.4}, "slopes_of_the_formation_energy": {"meV_per_%_of_biaxial_strain": {"(0 0 1)": {"HSE06": -62, "DD-r²SCAN": -57, "r²SCAN": -51}}, "meV_per_%_of_strain_under_uniaxial_stress": {"[1 0 0]": {"HSE06": 0, "DD-r²SCAN": 3, "r²SCAN": 13}, "[1 1 0], [0 1 0]": {"HSE06": -32, "DD-r²SCAN": -30, "r²SCAN": -32}}}}, {"charge": -1, "net_spin_μB": 1, "structure_in_HSE06": {"point_group_within_0.04_Å": "1", "in_words": "One O has 3 Ga at 1.89 to 1.90 Å, and lies 0.29 Å from a site of N, which in the perfect crystal has 4 neighbours at a mean 1.95 Å. A site of Ga, which in the perfect crystal has 4 neighbours at a mean 1.95 Å, is empty, with 3 N at 2.08 to 2.21 Å and 1 O at 2.23 Å from its middle. The largest moments, in μB, are 0.74 on N.", "nearest_atoms_Å": ["O -0.91 -0.53 -0.37", "Ga -0.70 -2.26 0.38", "Ga -2.29 0.54 0.37", "Ga -0.69 -0.39 -2.25", "N 0.92 2.50 -0.32", "N 0.92 0.51 2.46", "N 2.72 -0.51 -0.35"]}, "Bader_charges_and_volumes_in_HSE06": "O -1.34 e and 14.6 Å³", "elastic_dipole_eV": {"HSE06": [2.6, 1.7, 4.1, -0.2, 0.8, 1.8], "DD-r²SCAN": [2.2, 1.3, 3.9, -0.3, 0.9, 1.8], "r²SCAN": [1.4, -0.1, 3.2, -0.4, 0.9, 2.0]}, "relaxation_volume_Å3": {"HSE06": 2.3, "DD-r²SCAN": 1.9, "r²SCAN": 1.2}, "relaxation_volume_with_the_Fermi_level_at_the_conduction_band_Å3": {"HSE06": -3.9, "DD-r²SCAN": -4.2, "r²SCAN": -4.5}, "slopes_of_the_formation_energy": {"meV_per_%_of_biaxial_strain": {"(0 0 1)": {"HSE06": -23, "DD-r²SCAN": -16, "r²SCAN": 2}}, "meV_per_%_of_strain_under_uniaxial_stress": {"[1 0 0]": {"HSE06": -14, "DD-r²SCAN": -12, "r²SCAN": -9}, "[1 1 0]": {"HSE06": -25, "DD-r²SCAN": -23, "r²SCAN": -18}, "[0 1 0]": {"HSE06": 15, "DD-r²SCAN": 18, "r²SCAN": 29}}}}, {"charge": -2, "net_spin_μB": 0, "structure_in_HSE06": {"point_group_within_0.1_Å": "m", "in_words": "One O has 3 Ga at 1.89 to 1.90 Å, and lies 0.30 Å from a site of N, which in the perfect crystal has 4 neighbours at a mean 1.95 Å. A site of Ga, which in the perfect crystal has 4 neighbours at a mean 1.95 Å, is empty, with 3 N at 2.13 to 2.15 Å and 1 O at 2.25 Å from its middle.", "nearest_atoms_Å": ["O -0.92 -0.53 -0.37", "Ga -2.28 0.54 0.37", "Ga -0.67 -2.25 0.37", "Ga -0.66 -0.38 -2.25", "N 2.66 -0.48 -0.33", "N 0.91 2.54 -0.33", "N 0.91 0.53 2.52"]}, "Bader_charges_and_volumes_in_HSE06": "O -1.34 e and 14.5 Å³", "elastic_dipole_eV": {"HSE06": [2.8, 2.2, 5.5, 0.2, 0.3, 0.5], "DD-r²SCAN": [2.3, 1.7, 5.2, 0.2, 0.3, 0.6], "r²SCAN": [1.4, 0.8, 4.7, 0.2, 0.3, 0.5]}, "relaxation_volume_Å3": {"HSE06": 2.8, "DD-r²SCAN": 2.4, "r²SCAN": 1.9}, "relaxation_volume_with_the_Fermi_level_at_the_conduction_band_Å3": {"HSE06": -9.5, "DD-r²SCAN": -9.7, "r²SCAN": -9.6}, "slopes_of_the_formation_energy": {"meV_per_%_of_biaxial_strain": {"(0 0 1)": {"HSE06": -24, "DD-r²SCAN": -15, "r²SCAN": 0}}, "meV_per_%_of_strain_under_uniaxial_stress": {"[1 0 0], [1 1 0]": {"HSE06": -12, "DD-r²SCAN": -9, "r²SCAN": -4}, "[0 1 0]": {"HSE06": 0, "DD-r²SCAN": 3, "r²SCAN": 8}}}}], "levels": [{"transition": "(0/-1)", "above_the_valence_band_eV": {"HSE06": 1.45, "DD-r²SCAN": 1.73, "r²SCAN": 1.0}, "growth_of_its_distance_from_the_valence_band_meV_per_GPa": {"HSE06": -2, "DD-r²SCAN": -3, "r²SCAN": -1}, "growth_of_its_distance_from_the_conduction_band_meV_per_GPa": {"HSE06": 41, "DD-r²SCAN": 40, "r²SCAN": 37}}, {"transition": "(-1/-2)", "above_the_valence_band_eV": {"HSE06": 1.88, "DD-r²SCAN": 2.18, "r²SCAN": 1.41}, "growth_of_its_distance_from_the_valence_band_meV_per_GPa": {"HSE06": 3, "DD-r²SCAN": 3, "r²SCAN": 4}, "growth_of_its_distance_from_the_conduction_band_meV_per_GPa": {"HSE06": 35, "DD-r²SCAN": 35, "r²SCAN": 32}}], "agreement_of_the_methods": "Each of the defect's volumes and slopes has 3 methods. Of the 16 that aren't close to zero, they differ on the sign of 2 (the biaxial slope for the charge -1 on (0 0 1) and the biaxial slope for the charge -2 on (0 0 1)), and their range is a median 36% of the largest size.", "series_in_HSE06": {"hydrostatic_pressure": {"volume_change_%": [-1.5, 0.0, 1.5], "pressure_GPa": [3.09, 0.0, -2.88], "band_gap_eV": [3.341, 3.225, 3.11], "charge_0": {"change_in_formation_energy_meV": [40, 0, -56], "mean_distance_from_O_to_its_3_nearest_Ga_Å": [1.896, 1.904, 1.911], "mean_distance_from_an_empty_site_of_Ga_to_its_neighbours_Å": [2.125, 2.16, 2.193]}, "charge_-1": {"change_in_formation_energy_meV": [34, 0, -50], "mean_distance_from_O_to_its_3_nearest_Ga_Å": [1.89, 1.898, 1.906], "mean_distance_from_an_empty_site_of_Ga_to_its_neighbours_Å": [2.12, 2.154, 2.187]}, "charge_-2": {"change_in_formation_energy_meV": [43, 0, -59], "mean_distance_from_O_to_its_3_nearest_Ga_Å": [1.885, 1.893, 1.901], "mean_distance_from_an_empty_site_of_Ga_to_its_neighbours_Å": [2.128, 2.161, 2.194]}, "(0/-1)_above_the_valence_band_eV": [1.443, 1.449, 1.455], "(-1/-2)_above_the_valence_band_eV": [1.887, 1.878, 1.869]}, "biaxial_strain_on_(0 0 1)": {"strain_%": [-2.0, -1.0, 0.0, 1.0, 2.0], "stress_GPa": [-9.77, -4.71, 0.0, 4.37, 8.4], "volume_change_per_unit_strain": 1.52, "band_gap_eV": [3.321, 3.282, 3.225, 3.094, 2.944], "rise_of_the_valence_top_beyond_its_mean_slope_meV": [15, 4, 0, 62, 137], "charge_0": {"change_in_formation_energy_meV": [56, 46, 0, -77, -182], "mean_distance_from_O_to_its_3_nearest_Ga_Å": [1.893, 1.898, 1.904, 1.909, 1.916], "mean_distance_from_an_empty_site_of_Ga_to_its_neighbours_Å": [2.088, 2.124, 2.16, 2.195, 2.232]}, "charge_-1": {"change_in_formation_energy_meV": [-44, 1, 0, -102, -248], "mean_distance_from_O_to_its_3_nearest_Ga_Å": [1.885, 1.891, 1.898, 1.904, 1.911], "mean_distance_from_an_empty_site_of_Ga_to_its_neighbours_Å": [2.078, 2.117, 2.154, 2.192, 2.228]}, "charge_-2": {"change_in_formation_energy_meV": [-52, -1, 0, -164, -385], "mean_distance_from_O_to_its_3_nearest_Ga_Å": [1.879, 1.886, 1.893, 1.9, 1.908], "mean_distance_from_an_empty_site_of_Ga_to_its_neighbours_Å": [2.087, 2.123, 2.161, 2.199, 2.237]}, "(0/-1)_above_the_valence_band_eV": [1.348, 1.404, 1.449, 1.424, 1.382], "(-1/-2)_above_the_valence_band_eV": [1.871, 1.876, 1.878, 1.816, 1.742]}, "uniaxial_stress_along_[1 0 0]_unless_another_is_named": {"strain_%": [-1.0, 0.0, 1.0], "stress_GPa": [-3.15, 0.0, 3.02], "volume_change_per_unit_strain": 0.52, "band_gap_eV": [3.206, 3.225, 3.166], "rise_of_the_valence_top_beyond_its_mean_slope_meV": [39, 0, 36], "charge_0": {"direction": ["[1 0 0]", null, "[1 1 0]"], "change_in_formation_energy_meV": [-7, 0, -37], "mean_distance_from_O_to_its_3_nearest_Ga_Å": [1.899, 1.904, 1.904], "mean_distance_from_an_empty_site_of_Ga_to_its_neighbours_Å": [2.147, 2.16, 2.171]}, "charge_-1": {"direction": ["[0 1 0]", null, "[1 1 0]"], "change_in_formation_energy_meV": [-62, 0, -65], "mean_distance_from_O_to_its_3_nearest_Ga_Å": [1.893, 1.898, 1.899], "mean_distance_from_an_empty_site_of_Ga_to_its_neighbours_Å": [2.141, 2.154, 2.165]}, "charge_-2": {"direction": ["[0 1 0]", null, "[1 0 0]"], "change_in_formation_energy_meV": [-84, 0, -89], "mean_distance_from_O_to_its_3_nearest_Ga_Å": [1.889, 1.893, 1.894], "mean_distance_from_an_empty_site_of_Ga_to_its_neighbours_Å": [2.15, 2.161, 2.175]}, "(0/-1)_above_the_valence_band_eV": [1.394, 1.449, 1.42], "(-1/-2)_above_the_valence_band_eV": [1.856, 1.878, 1.854]}}, "run_times": ["HSE06 relaxation and search for lower states of the perfect supercell, in the DFT code (300 atoms): 44 s on one H100.", "HSE06 relaxation and search for lower states, in the DFT code, 3 runs (299 atoms): 49 to 60 s each on one H100.", "HSE06 relaxations and searches for lower states under strain of the perfect supercell, in the DFT code, 5 runs (300 atoms): 83 to 145 s each on one H200.", "HSE06 relaxations and searches for lower states under strain, in the DFT code, 3 runs (299 atoms): 319 to 381 s each on one H100.", "DD-r²SCAN relaxation and search for lower states of the perfect supercell, in the DFT code (300 atoms): 58 s on one H200.", "DD-r²SCAN relaxation and search for lower states, in the DFT code, 3 runs (299 atoms): 66 to 76 s each on one H100.", "r²SCAN relaxation and search for lower states of the perfect supercell, in the DFT code (300 atoms): 103 s on 32 vCPUs (AMD EPYC).", "r²SCAN relaxation and search for lower states, in the DFT code, 3 runs (299 atoms): 97 to 576 s each on 32 vCPUs (AMD EPYC, Intel Xeon)."]}